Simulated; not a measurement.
{"series": "Adsorption of the radicals CH3, NH2, OH and F on α-cristobalite SiO₂(101) with 4.9 NH₂ per nm²", "what_changes": "the element", "about": "These values are gathered from the members' own records, and the series may have further members that aren't given here. A pair of members is compared in the methods that have both. The methods disagree on it if two put it in opposite orders, each by more than any stated margin, and it's otherwise too close to tell if one is within that margin. Signs are counted likewise. A percentage is null where the mean size is within the margin. Agreement between methods doesn't show that they're right.", "quantities": [{"quantity": "adsorption energy, in eV", "methods_and_checks": ["Plane-wave PAW DFT, with one adsorbate in a periodic slab's cell. A learned potential proposed the poses, r²SCAN+rVV10 relaxed the best, and the other functionals took its lowest structure, which they relaxed again on metals and left as it was elsewhere, so another form may be lower in them. Each value is for the lowest structure found in which the adsorbate stays whole, counted from the clean slab and the free adsorbate, and is negative for binding. A member that reacted in every start, or in effect in its lowest structure, is missing. Reactions weren't searched for and no barrier was calculated, so a member with no remark on a lower product may be only metastable too. Members can also differ in their cell, as each one's coverage shows, and unlike surfaces in their slab's thickness and in how fully they're ended."], "members": [{"member": "NH2", "note": "0.6 per nm²; hydrogen-bonded; counted from a metastable form of the clean slab; its class is unchecked against measurements", "r²SCAN+rVV10": -0.43, "rev-vdW-DF2": -0.38, "RPBE-D3": -0.4, "HSE06-D3": -0.41, "ωB97M-V": -0.42}, {"member": "OH", "note": "0.6 per nm²; O bonded to the surface's Si at 1.69 Å; counted from a metastable form of the clean slab; the search also met a lower product of a reaction, at -1.33 eV in r²SCAN+rVV10; its class is unchecked against measurements", "r²SCAN+rVV10": -0.68, "rev-vdW-DF2": -0.72, "RPBE-D3": -0.45, "HSE06-D3": -0.43, "ωB97M-V": -0.38}, {"member": "F", "note": "0.6 per nm²; F bonded to the surface's Si at 1.65 Å; counted from a metastable form of the clean slab; the search also met a lower product of a reaction, at -1.82 eV in r²SCAN+rVV10; its class is unchecked against measurements", "r²SCAN+rVV10": -1.8, "rev-vdW-DF2": -1.89, "RPBE-D3": -1.58, "HSE06-D3": -1.43, "ωB97M-V": -1.41}], "agreement": {"margin": 0.05, "all methods": {"on_each_member's_sign": {"agree": 3, "disagree": 0}, "on_each_pair's_order": {"agree": 2, "disagree": 0, "too_close_to_tell": 1}}, "rev-vdW-DF2 against r²SCAN+rVV10": {"on_each_member's_sign": {"agree": 3, "disagree": 0}, "on_each_pair's_order": {"agree": 3, "disagree": 0}, "mean_difference": -0.0267, "mean_absolute_difference_as_percent_of_the_mean_size": 6.2, "mean_absolute_difference_in_changes_between_members_as_percent_of_their_mean_size": 10.2}, "RPBE-D3 against r²SCAN+rVV10": {"on_each_member's_sign": {"agree": 3, "disagree": 0}, "on_each_pair's_order": {"agree": 2, "disagree": 0, "too_close_to_tell": 1}, "mean_difference": 0.16, "mean_absolute_difference_as_percent_of_the_mean_size": 16.5, "mean_absolute_difference_in_changes_between_members_as_percent_of_their_mean_size": 14.6}, "HSE06-D3 against r²SCAN+rVV10": {"on_each_member's_sign": {"agree": 3, "disagree": 0}, "on_each_pair's_order": {"agree": 2, "disagree": 0, "too_close_to_tell": 1}, "mean_difference": 0.213, "mean_absolute_difference_as_percent_of_the_mean_size": 22.0, "mean_absolute_difference_in_changes_between_members_as_percent_of_their_mean_size": 25.5}, "ωB97M-V against r²SCAN+rVV10": {"on_each_member's_sign": {"agree": 3, "disagree": 0}, "on_each_pair's_order": {"agree": 2, "disagree": 0, "too_close_to_tell": 1}, "mean_difference": 0.233, "mean_absolute_difference_as_percent_of_the_mean_size": 24.1, "mean_absolute_difference_in_changes_between_members_as_percent_of_their_mean_size": 27.7}}}]}